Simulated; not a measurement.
{"material": "F-43m TiPtGe(100) on P6₃/mmc YCuO₂(11-22)", "family": "junctions of semiconductors and insulators", "design": {"substrate": "YCuO2", "film": "TiPtGe", "fit": 1}, "method": "One abrupt interface between two stoichiometric slabs in vacuum, at 0 K, with the film strained to the substrate. Indices are on the axes of each space group's standard setting. Each crystal was relaxed beforehand in r²SCAN+rVV10 in VASP. The learned potential PET-MAD ranked its faces and endings, and with D3 chose the arrangement, and but for magnetic metals and some other magnets set the film's thinning and inner displacements and each slab's far face, which DFT holds as they are. r²SCAN+rVV10 in our DFT code (PAW, 480 eV, dipole correction) relaxed up to 6 Å on each side of the interface, and the same atoms of each slab alone, for up to three pairs of endings. The values are those of the pair with the highest work of separation less the cost of its two cuts, which is the potential's less what the bare slabs gain in DFT. Band edges are those of the unstrained bulk crystals in HSE06, plus any spin–orbit shift from r²SCAN in VASP, lined up by the atoms' potentials in each slab's middle, and followed to the interface along any field there.", "check_against_measurements": {"summary": "The valence offsets were compared with published measurements on 103 pairs, whatever face was measured, and the conduction offsets on 40, many of them derived from measured gaps. They were 0.91 and 0.93 eV off (root mean square). Half of the valence offsets were within 0.38 eV, but 19 missed by over 1 eV, and the worst by 3.9 eV. Sorted afterwards, those with a face that is said to be made neutral by a partly filled plane, or with a warning of a field, did no better than predicting no change, and those with a gap of over 6 eV were about 1.2 eV off. The work and the dipole are unchecked. About a fifth of the library was added after this comparison: most of its magnets, ordered alloys and semimetals, every crystal of over 24 atoms, and those with Pr, Nd or a noble gas.", "properties": {"valence offset": {"bar": "missed, with a mean error in a change of 0.92 eV, against a bar of 0.35 and 1.76 for predicting no change", "least_change_taken_as_resolved": "0.95 eV"}, "conduction offset": {"bar": "missed, with a mean error in a change of 0.70 eV, against a bar of 0.35 and 1.42 for predicting no change", "least_change_taken_as_resolved": "0.95 eV"}}}, "known_limit": "Our DFT code often warns that a k-mesh, which is shifted off Γ, lacks the crystal's symmetry. For 107 bulk crystals with that warning, the HSE06 gaps were within 0.1 eV of VASP's. Its effect on the slabs is untested.", "warnings": ["Nothing tests how far the two crystals would react in time, or whether this interface could be grown. Other faces, endings or oxygen contents can give very different values."], "caution": "Some of these results are doubtful; see the notes after them.", "substrate": {"formula": "YCuO2", "space_group": "P6_3/mmc", "lattice_lengths_A": [3.519, 3.519, 11.347], "face": "(11-22)", "cells_in_the_ending": 1, "outer_planes_before_relaxing": "O, Cu at 0.5 Å, O at 1.1 Å, Y₂ at 1.4 Å (the cut goes through a plane of O₂, and leaves it partly filled, with O)", "on_the_relaxed_bare_face": "each element's outermost atom lies at a depth of 0.0 Å for O, 0.6 Å for Cu and 1.2 Å for Y", "hse06_gap_eV": 3.93, "r2scan_rvv10_gap_without_spin_orbit_coupling_eV": 2.94, "spin_orbit_coupling_included": true, "bare_ionisation_energy_eV": 5.88, "bare_electron_affinity_eV": 1.95}, "film": {"formula": "TiPtGe", "space_group": "F-43m", "lattice_lengths_A": [5.937, 5.937, 5.937], "face": "(100)", "cells_in_the_ending": 2, "outer_planes_before_relaxing": "Pt, Ti₂Ge₂ at 1.5 Å, Pt₂ at 3.0 Å", "on_the_relaxed_bare_face": "each element's outermost atom lies at a depth of 0.0 Å for Pt, 1.0 Å for Ge and 1.1 Å for Ti", "note": "The lattice lengths are the unstrained crystal's, and the bare levels the strained film's.", "hse06_gap_eV": 1.5, "r2scan_rvv10_gap_without_spin_orbit_coupling_eV": 1.1, "spin_orbit_coupling_included": true, "bare_ionisation_energy_eV": 4.92, "bare_electron_affinity_eV": 3.42}, "fit": "4 cells of TiPtGe(100) on 1 of YCuO₂(11-22), with [010] along [1-100], in 72.4 Å² and 184 atoms; the film is strained by +2.7% and +0.1% in the plane and −1.4% along its normal", "values": {"valence_offset_eV": 2.02, "conduction_offset_eV": -0.4, "work_of_separation_J_per_m2": 2.4, "shortest_distance_across_A": 1.82, "interface_dipole_eV": 1.06, "alignment": "straddling (type I), with the lower conduction edge in TiPtGe and the higher valence edge in TiPtGe"}, "standard_errors": {}, "definitions": {"valence_offset_eV": "The film's valence edge less the substrate's.", "conduction_offset_eV": "The film's conduction edge less the substrate's.", "work_of_separation_J_per_m2": "The energy to part the interface into two relaxed slabs, with the film still strained.", "shortest_distance_across_A": "The shortest distance between an atom of the substrate and one of the film.", "interface_dipole_eV": "How far joining raises the film's levels against the substrate's, from where a common vacuum level puts them."}, "search": ["the learned potential PET-MAD, with D3's dispersion, relaxed 32 placings, and has a work of separation of 2.62 J/m² for this one", "YCuO₂ ends, before relaxing and in one cell of its face, in O, Cu at 0.5 Å, O at 1.1 Å, Y₂ at 1.4 Å (the cut goes through a plane of O₂, and leaves it partly filled, with O)", "TiPtGe(100) is made neutral by a partly filled outer plane, and ends, before relaxing and in 2 cells of its face, in Pt, Ti₂Ge₂ at 1.5 Å, Pt₂ at 3.0 Å"], "other_endings": [], "bonding": "shortest distance across 1.82 Å (Ti–O, the film's atom first); contacts within 1.17 times their covalent radii and 0.7 Å of both atoms' shortest: Ti–O 6.9 per nm² at 1.82–2.09 Å, Ge–Cu 2.8 per nm² at 2.42–2.62 Å, Pt–Cu 4.1 per nm² at 2.51–2.61 Å, Ge–Y 2.8 per nm² at 2.97–3.06 Å", "structure": {"cell_A": [[6.095, 0.0, 0.0], [0.0, 11.88, 0.0], [0.0, 0.0, 56.0]], "symbols": "O Cu O Y Y O O Cu Cu O O Y Y O O Cu Cu O O Y Y O O Cu Cu O O Y Y O O Cu Cu O O Y Y O O Cu Cu O O Y Y O O Cu Cu O O Y Y O O Cu Cu O O Y Y O O Cu Cu O O Y Y O O Cu Cu O O Y Y O O Cu Cu O O Y Y O Cu O Pt Ti Ge Ti Ge Pt Pt Ti Ge Ti Ge Pt Pt Ti Ge Ti Ge Pt Pt Ti Ge Ti Ge Pt Pt Ti Ge Ti Ge Pt Pt Ti Ge Ti Ge Pt Pt Ti Ge Ti Ge Pt Pt Ti Ge Ti Ge Pt Pt Ti Ge Ti Ge Pt Pt Ti Ge Ti Ge Pt Pt Ti Ge Ti Ge Pt Pt Ti Ge Ti Ge Pt Pt Ti Ge Ti Ge Pt Pt Ti Ge Ti Ge Pt Pt Ti Ge Ti Ge Pt Pt Ti Ge Ti Ge Pt", "substrate_atoms": 88, "positions_from_the_learned_potential_A": [[0.98, 6.69, 7.18], [1.13, 8.36, 7.76], [1.17, 10.13, 8.15], [5.94, 5.59, 8.41], [3.04, 11.12, 8.49], [3.96, 6.24, 8.76], [4.91, 0.3, 8.79], [3.88, 7.96, 9.2], [4.95, 2.0, 9.34], [5.04, 3.78, 9.69], [4.03, 9.69, 9.72], [3.1, 4.87, 10.16], [6.09, 10.68, 9.93], [1.0, 5.67, 10.32], [2.05, 11.66, 10.34], [1.04, 7.43, 10.83], [2.1, 1.5, 10.89], [2.07, 3.24, 11.38], [1.02, 9.15, 11.4], [0.02, 4.12, 11.68], [3.04, 10.12, 11.74], [4.11, 5.16, 12.05], [5.08, 11.09, 12.02], [4.09, 6.89, 12.58], [5.07, 0.94, 12.54], [5.08, 2.67, 13.09], [4.06, 8.61, 13.09], [3.05, 3.65, 13.39], [6.09, 9.59, 13.39], [1.02, 4.63, 13.69], [2.03, 10.57, 13.69], [1.02, 6.36, 14.23], [2.03, 0.42, 14.23], [2.03, 2.15, 14.77], [1.02, 8.09, 14.77], [6.09, 3.13, 15.07], [3.05, 9.07, 15.07], [4.06, 4.11, 15.37], [5.08, 10.05, 15.37], [4.06, 5.84, 15.91], [5.08, 11.78, 15.91], [5.08, 1.63, 16.45], [4.06, 7.57, 16.45], [3.05, 2.61, 16.75], [6.09, 8.55, 16.75], [1.02, 3.58, 17.05], [2.03, 9.52, 17.05], [1.02, 5.32, 17.59], [2.03, 11.26, 17.59], [2.03, 1.11, 18.13], [1.02, 7.05, 18.13], [6.09, 2.08, 18.43], [3.05, 8.02, 18.43], [4.06, 3.06, 18.73], [5.08, 9.0, 18.73], [4.06, 4.79, 19.27], [5.08, 10.73, 19.27], [5.08, 0.59, 19.81], [4.06, 6.53, 19.81], [3.05, 1.56, 20.11], [6.09, 7.5, 20.11], [1.01, 2.53, 20.45], [2.03, 8.45, 20.44], [1.01, 4.26, 21.02], [2.04, 10.2, 20.9], [2.04, 0.03, 21.47], [1.01, 5.99, 21.57], [6.09, 0.99, 21.74], [3.06, 6.98, 21.78], [4.06, 1.95, 22.13], [5.12, 7.93, 22.19], [4.15, 3.68, 22.61], [5.1, 9.6, 22.86], [5.03, 11.39, 23.16], [4.2, 5.42, 23.06], [2.99, 0.47, 23.43], [0.06, 6.45, 23.55], [0.98, 1.42, 23.72], [2.09, 7.31, 23.82], [1.06, 3.17, 24.25], [1.69, 8.62, 25.2], [1.93, 10.77, 24.68], [1.12, 4.8, 25.13], [5.98, 11.81, 25.07], [3.12, 5.69, 24.92], [4.81, 7.04, 25.44], [5.22, 8.99, 25.38], [3.84, 0.59, 25.64], [2.81, 11.8, 48.82], [1.14, 1.53, 47.76], [1.19, 10.22, 47.87], [4.46, 10.17, 47.75], [4.42, 1.49, 47.87], [5.85, 11.79, 46.32], [2.8, 8.82, 46.32], [4.33, 7.34, 44.9], [4.33, 10.31, 44.87], [1.28, 10.3, 44.9], [1.28, 1.39, 44.87], [2.8, 11.79, 43.43], [5.85, 8.82, 43.43], [1.28, 1.39, 41.97], [1.28, 10.3, 41.97], [4.33, 10.3, 41.97], [4.32, 7.33, 41.97], [5.85, 11.79, 40.51], [2.8, 8.82, 40.51], [4.33, 7.33, 39.04], [4.32, 10.3, 39.04], [1.28, 10.3, 39.04], [1.28, 1.39, 39.04], [2.8, 11.79, 37.58], [5.85, 8.82, 37.58], [1.28, 7.33, 36.12], [1.28, 10.3, 36.12], [4.33, 10.3, 36.12], [4.32, 7.33, 36.12], [5.85, 11.79, 34.66], [2.8, 8.82, 34.66], [4.33, 7.33, 33.19], [4.32, 10.3, 33.19], [1.28, 10.3, 33.19], [1.28, 1.39, 33.19], [2.8, 11.79, 31.73], [5.85, 8.82, 31.73], [1.28, 7.32, 30.28], [1.29, 10.29, 30.24], [4.34, 10.3, 30.3], [4.38, 7.29, 30.31], [5.82, 11.81, 28.82], [2.89, 8.75, 28.92], [4.46, 7.3, 27.27], [4.47, 10.07, 27.48], [2.5, 11.08, 26.39], [1.63, 7.16, 27.38], [0.74, 9.53, 27.42], [2.81, 5.86, 48.82], [1.14, 7.47, 47.76], [1.19, 4.28, 47.87], [4.46, 4.23, 47.75], [4.42, 7.43, 47.87], [5.85, 5.85, 46.32], [2.8, 2.88, 46.32], [4.33, 1.4, 44.9], [4.33, 4.37, 44.87], [1.28, 4.36, 44.9], [1.28, 7.33, 44.87], [2.8, 5.85, 43.43], [5.85, 2.88, 43.43], [1.28, 7.33, 41.97], [1.28, 4.36, 41.97], [4.33, 4.36, 41.97], [4.32, 1.39, 41.97], [5.85, 5.85, 40.51], [2.8, 2.88, 40.51], [4.33, 1.39, 39.04], [4.32, 4.36, 39.04], [1.28, 4.36, 39.04], [1.28, 7.33, 39.04], [2.8, 5.85, 37.58], [5.85, 2.88, 37.58], [1.28, 1.39, 36.12], [1.28, 4.36, 36.12], [4.33, 4.36, 36.12], [4.32, 1.39, 36.12], [5.85, 5.85, 34.66], [2.8, 2.88, 34.66], [4.33, 1.39, 33.19], [4.32, 4.36, 33.19], [1.28, 4.36, 33.19], [1.28, 7.33, 33.19], [2.8, 5.85, 31.73], [5.85, 2.88, 31.73], [1.26, 1.38, 30.27], [1.26, 4.37, 30.29], [4.32, 4.37, 30.25], [4.31, 1.4, 30.28], [5.89, 5.84, 28.78], [2.72, 2.91, 28.84], [4.18, 1.39, 27.38], [4.1, 4.48, 27.43], [1.21, 4.41, 27.16], [1.25, 1.38, 27.4], [5.57, 2.93, 26.18]], "relaxed_positions_A": [[0.98, 6.69, 7.18], [1.13, 8.36, 7.76], [1.17, 10.13, 8.15], [5.94, 5.59, 8.41], [3.04, 11.12, 8.49], [3.96, 6.24, 8.76], [4.91, 0.3, 8.79], [3.88, 7.96, 9.2], [4.95, 2.0, 9.34], [5.04, 3.78, 9.69], [4.03, 9.69, 9.72], [3.1, 4.87, 10.16], [6.09, 10.68, 9.93], [1.0, 5.67, 10.32], [2.05, 11.66, 10.34], [1.04, 7.43, 10.83], [2.1, 1.5, 10.89], [2.07, 3.24, 11.38], [1.02, 9.15, 11.4], [0.02, 4.12, 11.68], [3.04, 10.12, 11.74], [4.11, 5.16, 12.05], [5.08, 11.09, 12.02], [4.09, 6.89, 12.58], [5.07, 0.94, 12.54], [5.08, 2.67, 13.09], [4.06, 8.61, 13.09], [3.05, 3.65, 13.39], [6.09, 9.59, 13.39], [1.02, 4.63, 13.69], [2.03, 10.57, 13.69], [1.02, 6.36, 14.23], [2.03, 0.42, 14.23], [2.03, 2.15, 14.77], [1.02, 8.09, 14.77], [6.09, 3.13, 15.07], [3.05, 9.07, 15.07], [4.06, 4.11, 15.37], [5.08, 10.05, 15.37], [4.06, 5.84, 15.91], [5.08, 11.78, 15.91], [5.08, 1.63, 16.45], [4.06, 7.57, 16.45], [3.05, 2.61, 16.75], [6.09, 8.55, 16.75], [1.02, 3.58, 17.05], [2.03, 9.52, 17.05], [1.02, 5.32, 17.59], [2.03, 11.26, 17.59], [2.03, 1.11, 18.13], [1.02, 7.05, 18.13], [6.09, 2.08, 18.43], [3.05, 8.02, 18.43], [4.06, 3.06, 18.73], [5.08, 9.0, 18.73], [4.06, 4.79, 19.27], [5.08, 10.73, 19.27], [5.08, 0.59, 19.81], [4.06, 6.53, 19.81], [3.05, 1.56, 20.11], [6.09, 7.5, 20.11], [1.02, 2.57, 20.41], [2.03, 8.49, 20.41], [1.0, 4.29, 21.01], [2.04, 10.23, 20.88], [2.06, 0.05, 21.46], [1.01, 6.02, 21.56], [6.11, 1.02, 21.75], [3.06, 7.03, 21.8], [4.08, 2.02, 22.07], [5.12, 7.96, 22.15], [4.16, 3.75, 22.52], [5.13, 9.64, 22.86], [5.05, 11.44, 23.12], [4.21, 5.47, 23.03], [3.03, 0.56, 23.45], [0.03, 6.54, 23.6], [1.01, 1.49, 23.68], [2.1, 7.32, 23.81], [1.07, 3.2, 24.3], [1.63, 8.56, 25.21], [1.98, 10.86, 24.59], [1.11, 4.82, 25.16], [6.01, 11.78, 25.07], [3.11, 5.66, 24.9], [4.73, 7.04, 25.47], [5.24, 8.97, 25.45], [3.91, 0.58, 25.61], [2.76, 11.77, 48.87], [1.1, 1.5, 47.81], [1.14, 10.19, 47.92], [4.42, 10.15, 47.81], [4.38, 1.46, 47.92], [5.81, 11.76, 46.37], [2.76, 8.79, 46.37], [4.29, 7.31, 44.95], [4.28, 10.28, 44.92], [1.23, 10.27, 44.95], [1.24, 1.36, 44.92], [2.76, 11.76, 43.48], [5.8, 8.79, 43.48], [1.23, 1.36, 42.02], [1.23, 10.28, 42.02], [4.28, 10.27, 42.02], [4.28, 7.31, 42.02], [5.8, 11.76, 40.56], [2.76, 8.79, 40.56], [4.28, 7.3, 39.09], [4.28, 10.28, 39.09], [1.23, 10.27, 39.09], [1.23, 1.37, 39.09], [2.76, 11.76, 37.63], [5.8, 8.79, 37.63], [1.23, 7.3, 36.17], [1.23, 10.28, 36.17], [4.28, 10.27, 36.17], [4.28, 7.31, 36.17], [5.8, 11.76, 34.71], [2.76, 8.79, 34.71], [4.28, 7.3, 33.24], [4.28, 10.28, 33.24], [1.23, 10.27, 33.24], [1.23, 1.37, 33.24], [2.76, 11.76, 31.78], [5.8, 8.79, 31.78], [1.22, 7.3, 30.33], [1.25, 10.26, 30.28], [4.29, 10.27, 30.35], [4.32, 7.27, 30.35], [5.77, 11.77, 28.85], [2.83, 8.72, 28.98], [4.33, 7.24, 27.33], [4.51, 9.98, 27.53], [2.6, 11.05, 26.29], [1.53, 7.17, 27.43], [0.83, 9.6, 27.35], [2.76, 5.83, 48.87], [1.1, 7.44, 47.81], [1.14, 4.25, 47.92], [4.42, 4.21, 47.81], [4.38, 7.4, 47.92], [5.81, 5.82, 46.37], [2.76, 2.85, 46.37], [4.29, 1.37, 44.95], [4.28, 4.34, 44.92], [1.23, 4.33, 44.95], [1.24, 7.3, 44.92], [2.76, 5.82, 43.48], [5.8, 2.85, 43.48], [1.23, 7.3, 42.02], [1.23, 4.34, 42.02], [4.28, 4.33, 42.02], [4.28, 1.37, 42.02], [5.8, 5.82, 40.56], [2.76, 2.85, 40.56], [4.28, 1.36, 39.09], [4.28, 4.34, 39.09], [1.23, 4.33, 39.09], [1.23, 7.31, 39.09], [2.76, 5.82, 37.63], [5.8, 2.85, 37.63], [1.23, 1.36, 36.17], [1.23, 4.34, 36.17], [4.28, 4.33, 36.17], [4.28, 1.37, 36.17], [5.8, 5.82, 34.71], [2.76, 2.85, 34.71], [4.28, 1.36, 33.24], [4.28, 4.34, 33.24], [1.23, 4.33, 33.24], [1.23, 7.31, 33.24], [2.76, 5.82, 31.78], [5.8, 2.85, 31.78], [1.21, 1.35, 30.3], [1.22, 4.35, 30.32], [4.29, 4.35, 30.31], [4.27, 1.38, 30.32], [5.83, 5.82, 28.82], [2.7, 2.88, 28.89], [4.16, 1.36, 27.41], [4.08, 4.43, 27.43], [1.23, 4.44, 27.21], [1.27, 1.33, 27.42], [5.61, 2.89, 26.24]], "largest_force_eV_per_A": 0.045}, "notes_on_the_results": {"warnings": ["YCuO₂'s bare levels, and so the dipole, are those of its partly filled plane, and may be far from a real surface's. So may the line-up, where the crystals hardly bond.", "Alone, the slab of TiPtGe has states deep in its gap, as a face that isn't fully reconstructed does. Its bare levels, the dipole and the work may therefore be far from a real surface's, and so may the line-up where the crystals hardly bond.", "The joined cell has next to no gap in r²SCAN, so the offsets depend on how the states there are filled.", "The joined cell has rearranged, moving an atom of O in YCuO₂ by 2.6 Å and an atom of Pt in TiPtGe by 2.0 Å, and another search could end elsewhere.", "The crystals have begun to react or mix, and the values include that. These atoms have lost at least half of their shortest bonds to their own crystal, and are bonded to the other: 1 Cu of YCuO₂ (from O to Pt), 2 O of YCuO₂ (from Cu to Ti) and 1 Cu of YCuO₂ (from O to Ge)."]}, "run_times": ["structure search with the learned potential PET-MAD and D3 (184 atoms): 453 s on 16 vCPUs (Intel Xeon).", "r²SCAN+rVV10 potentials and edges of a bulk crystal in our DFT code, 2 runs (3 to 8 atoms): 5 to 6 s each on 16 vCPUs (AMD EPYC).", "HSE06 band edges of a bulk crystal in our DFT code, 2 runs (3 to 8 atoms): 8 to 12 s each on 16 vCPUs (AMD EPYC).", "r²SCAN+rVV10 relaxation of a slab in our DFT code, 3 runs (88 to 184 atoms): 167 to 4,264 s each on 16 vCPUs (Intel Xeon).", "r²SCAN+rVV10 single point of a slab in our DFT code, 3 runs (88 to 184 atoms): 71 to 856 s each on 16 vCPUs (Intel Xeon)."]}